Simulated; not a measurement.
{"series": "Adsorption of the monoaminosilanes on Si(111), with one CH₃ on each top Si atom", "what_changes": "the amino group", "about": "These values are gathered from the members' own records, and the series may have further members that aren't given here. A pair of members is compared in the methods that have both. The methods disagree on it if two put it in opposite orders, each by more than any stated margin, and it's otherwise too close to tell if one is within that margin. Signs are counted likewise. A percentage is null where the mean size is within the margin. Agreement between methods doesn't show that they're right.", "quantities": [{"quantity": "adsorption energy, in eV", "methods_and_checks": ["Plane-wave PAW DFT, with one adsorbate in a periodic slab's cell. A learned potential proposed the poses, r²SCAN+rVV10 relaxed the best, and the other functionals took its lowest structure, which they relaxed again on metals and left as it was elsewhere, so another form may be lower in them. Each value is for the lowest structure found in which the adsorbate stays whole, counted from the clean slab and the free adsorbate, and is negative for binding. A member that reacted in every start, or in effect in its lowest structure, is missing. Reactions weren't searched for and no barrier was calculated, so a member with no remark on a lower product may be only metastable too. Members can also differ in their cell, as each one's coverage shows, and unlike surfaces in their slab's thickness and in how fully they're ended."], "members": [{"member": "SiH3(NMe2)", "note": "0.9 per nm²; no bond to the surface; its class is unchecked against measurements", "r²SCAN+rVV10": -0.36, "rev-vdW-DF2": -0.33, "RPBE-D3": -0.33, "HSE06-D3": -0.38, "ωB97M-V": -0.41}, {"member": "SiH3(NiPr2)", "note": "0.9 per nm²; no bond to the surface; its class is unchecked against measurements", "r²SCAN+rVV10": -0.42, "rev-vdW-DF2": -0.39, "RPBE-D3": -0.4, "HSE06-D3": -0.43, "ωB97M-V": -0.49}, {"member": "SiH3(NSi2H6)", "note": "0.9 per nm²; no bond to the surface; its class is unchecked against measurements", "r²SCAN+rVV10": -0.38, "rev-vdW-DF2": -0.37, "RPBE-D3": -0.37, "HSE06-D3": -0.47, "ωB97M-V": -0.46}], "agreement": {"margin": 0.05, "all methods": {"on_each_member's_sign": {"agree": 3, "disagree": 0}, "on_each_pair's_order": {"agree": 0, "disagree": 0, "too_close_to_tell": 3}}, "rev-vdW-DF2 against r²SCAN+rVV10": {"on_each_member's_sign": {"agree": 3, "disagree": 0}, "on_each_pair's_order": {"agree": 1, "disagree": 0, "too_close_to_tell": 2}, "mean_difference": 0.0233, "mean_absolute_difference_as_percent_of_the_mean_size": 6.0, "mean_absolute_difference_in_changes_between_members_as_percent_of_their_mean_size": null}, "RPBE-D3 against r²SCAN+rVV10": {"on_each_member's_sign": {"agree": 3, "disagree": 0}, "on_each_pair's_order": {"agree": 1, "disagree": 0, "too_close_to_tell": 2}, "mean_difference": 0.02, "mean_absolute_difference_as_percent_of_the_mean_size": 5.2, "mean_absolute_difference_in_changes_between_members_as_percent_of_their_mean_size": null}, "HSE06-D3 against r²SCAN+rVV10": {"on_each_member's_sign": {"agree": 3, "disagree": 0}, "on_each_pair's_order": {"agree": 0, "disagree": 0, "too_close_to_tell": 3}, "mean_difference": -0.04, "mean_absolute_difference_as_percent_of_the_mean_size": 10.3, "mean_absolute_difference_in_changes_between_members_as_percent_of_their_mean_size": null}, "ωB97M-V against r²SCAN+rVV10": {"on_each_member's_sign": {"agree": 3, "disagree": 0}, "on_each_pair's_order": {"agree": 1, "disagree": 0, "too_close_to_tell": 2}, "mean_difference": -0.0667, "mean_absolute_difference_as_percent_of_the_mean_size": 17.2, "mean_absolute_difference_in_changes_between_members_as_percent_of_their_mean_size": null}}}]}